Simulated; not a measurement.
{"material": "Fd-3m LiGa(100) on P6₃mc AlN(10-10)", "family": "metals on semiconductors and insulators", "design": {"substrate": "AlN", "film": "LiGa", "fit": 1}, "method": "One abrupt interface between two stoichiometric slabs in vacuum, at 0 K, with the film strained to the substrate. Indices are on the axes of each space group's standard setting. Each crystal was relaxed beforehand in r²SCAN+rVV10 in VASP. The learned potential PET-MAD ranked its faces and endings, and with D3 chose the arrangement, and but for magnetic metals and some other magnets set the film's thinning and inner displacements and each slab's far face, which DFT holds as they are. r²SCAN+rVV10 in our DFT code (PAW, 480 eV, dipole correction) relaxed up to 6 Å on each side of the interface, and the same atoms of each slab alone, for up to three pairs of endings. The values are those of the pair with the highest work of separation less the cost of its two cuts, which is the potential's less what the bare slabs gain in DFT. Band edges are those of the unstrained bulk crystals in HSE06, plus any spin–orbit shift from r²SCAN in VASP, lined up by the atoms' potentials in each slab's middle, and followed to the interface along any field there.", "check_against_measurements": {"summary": "The barriers were compared with published measurements on 249 pairs, whatever face was measured and with a pair's two barriers related by its measured gap, and were 0.45 eV off for electrons and 0.53 for holes (root mean square), with the largest misses on wide gaps. Their differences between two substrates under one metal beat predicting none, though for electrons only narrowly without the gaps of over 5 eV, but those between two metals on one substrate didn't: they were 0.44 eV off against 0.38, though 70% of those measured at 0.2 eV or more had the right sign. The works were compared with those of 62 pairs, mostly from liquid drops on ceramics or glass and then raised by 28% (the median by which the solid metals' calculated surface energies exceed their liquids' measured surface tensions), and were 0.76 J/m² too high on average, most of all on nitrides, SiC and diamond, and their differences were worse than predicting none (1.04 against 0.54 J/m²). The dipole is unchecked. Where two metals' barriers were calculated to differ by 0.65 eV or more, the measured difference was typically a third of that, so a ranking of metals is the calculation's, and may not hold in real contacts. The 25 electron barriers that were calculated at 0.6 eV or less, with 1.5 eV or more for holes, were 0.5 eV too low on average. About a fifth of the library was added after this comparison: most of its magnets, ordered alloys and semimetals, every crystal of over 24 atoms, and those with Pr, Nd or a noble gas. Eleven electron barriers with those metals, seven of them Cr's, were then 0.77 eV off, or 0.43 without Cr on BN, which was 2.2 eV too low. Three more were stopped unfinished.", "properties": {"electron barrier": {"bar": "missed, with an error in a change of substrate of 0.63 eV, against a bar of 0.40 and 1.31 for predicting no change", "least_change_taken_as_resolved": "0.65 eV"}, "hole barrier": {"bar": "missed, with an error in a change of substrate of 0.80 eV, against a bar of 0.40 and 1.71 for predicting no change", "least_change_taken_as_resolved": "0.8 eV"}}, "failed": {"a barrier's change between two metals on one substrate": "an error of 0.44 eV, against a bar of 0.40 and 0.38 for predicting no change", "work of separation": "an error in a change of 1.04 J/m², against a bar of 0.45 and 0.54 for predicting no change"}}, "known_limit": "Against measurements of liquid metals on crystals with a gap, this method's works of separation did worse than predicting no change. They are those of ideal, clean faces, and can be many times the measured ones, above all on diamond, SiC and nitrides.", "warnings": ["Nothing tests how far the two crystals would react in time, or whether this interface could be grown. Other faces, endings or oxygen contents can give very different values."], "substrate": {"formula": "AlN", "space_group": "P6_3mc", "lattice_lengths_A": [3.102, 3.102, 4.972], "face": "(10-10)", "cells_in_the_ending": 1, "outer_planes_before_relaxing": "AlN, AlN at 0.9 Å, AlN at 2.7 Å", "on_the_relaxed_bare_face": "each element's outermost atom lies at a depth of 0.0 Å for N and 0.2 Å for Al", "hse06_gap_eV": 5.64, "r2scan_rvv10_gap_without_spin_orbit_coupling_eV": 4.88, "spin_orbit_coupling_included": false, "bare_ionisation_energy_eV": 6.85, "bare_electron_affinity_eV": 1.21}, "film": {"formula": "LiGa", "space_group": "Fd-3m", "lattice_lengths_A": [6.139, 6.139, 6.139], "face": "(100)", "cells_in_the_ending": 1, "outer_planes_before_relaxing": "LiGa, LiGa at 1.5 Å", "on_the_relaxed_bare_face": "each element's outermost atom lies at a depth of 0.0 Å for Li and 0.5 Å for Ga", "note": "The lattice lengths are the unstrained crystal's, and the bare levels the strained film's.", "bare_work_function_eV": 3.77}, "fit": "5 cells of LiGa(100) on 6 of AlN(10-10), with [001] along [1-210], in 92.5 Å² and 248 atoms; the film is strained by +1.0% and −2.8% in the plane and +1.0% along its normal", "values": {"electron_barrier_eV": 2.72, "hole_barrier_eV": 2.92, "work_of_separation_J_per_m2": 1.46, "shortest_distance_across_A": 1.91, "interface_dipole_eV": -0.17}, "standard_errors": {}, "definitions": {"electron_barrier_eV": "The substrate's conduction edge less the Fermi level.", "hole_barrier_eV": "The Fermi level less the substrate's valence edge.", "work_of_separation_J_per_m2": "The energy to part the interface into two relaxed slabs, with the film still strained.", "shortest_distance_across_A": "The shortest distance between an atom of the substrate and one of the film.", "interface_dipole_eV": "How far joining raises the film's levels against the substrate's, from where a common vacuum level puts them."}, "search": ["the learned potential PET-MAD, with D3's dispersion, relaxed 32 placings, and has a work of separation of 1.59 J/m² for this one", "AlN ends, before relaxing and in one cell of its face, in AlN, AlN at 0.9 Å, AlN at 2.7 Å", "LiGa ends, before relaxing and in one cell of its face, in LiGa, LiGa at 1.5 Å"], "other_endings": [], "bonding": "shortest distance across 1.91 Å (Li–N, the film's atom first); contacts within 1.17 times their covalent radii and 0.7 Å of both atoms' shortest: Li–N 4.3 per nm² at 1.91–2.00 Å, Ga–N 2.2 per nm² at 2.02–2.07 Å, Li–Al 2.2 per nm² at 2.50–2.86 Å, Ga–Al 3.2 per nm² at 2.52–2.62 Å", "structure": {"cell_A": [[-6.203, 0.0, 0.0], [-3.102, -14.915, 0.0], [0.0, 0.0, 44.8]], "symbols": "Al N Al N Al N Al N Al N Al N Al N Al N Al N Al N Al N Al N Al N Al N Al N Al N Al N Al N Al N Al N Al N Al N Al N Al N Al N Al N Al N Al N Al N Al N Al N Al N Al N Al N Al N Al N Al N Al N Al N Al N Al N Al N Al N Al N Al N Al N Al N Al N Al N Al N Al N Al N Al N Al N Al N Al N Al N Al N Al N Al N Al N Al N Al N Al N Al N Al N Al N Al N Al N Al N Al N Al N Al N Al N Al N Al N Al N Al N Al N Al N Al N Al N Al N Al N Li Ga Li Ga Li Ga Li Ga Li Ga Li Ga Li Ga Li Ga Li Ga Li Ga Li Ga Li Ga Li Ga Li Ga Li Ga Li Ga Li Ga Li Ga Li Ga Li Ga Li Ga Li Ga Li Ga Li Ga Li Ga Li Ga Li Ga Li Ga Li Ga Li Ga Li Ga Li Ga Li Ga Li Ga Li Ga Li Ga Li Ga Li Ga Li Ga Li Ga", "substrate_atoms": 168, "positions_from_the_learned_potential_A": [[-3.1, -5.11, 7.28], [-3.1, -6.86, 7.08], [-4.65, -7.44, 7.85], [-4.65, -9.34, 7.91], [-4.65, -4.99, 9.76], [-4.65, -6.88, 9.72], [-6.2, -7.45, 10.61], [-6.2, -9.36, 10.61], [-3.1, -4.98, 12.4], [-3.1, -6.88, 12.4], [-4.65, -7.47, 13.3], [-4.65, -9.36, 13.3], [-4.65, -4.98, 15.09], [-4.65, -6.88, 15.09], [-6.2, -7.47, 15.99], [-6.2, -9.36, 15.99], [-3.1, -4.98, 17.78], [-3.1, -6.88, 17.78], [-4.65, -7.47, 18.67], [-4.65, -9.36, 18.67], [-4.65, -4.97, 20.47], [-4.66, -6.86, 20.45], [-6.19, -7.48, 21.31], [-6.21, -9.37, 21.35], [-3.13, -4.99, 23.16], [-3.13, -6.86, 23.1], [-4.63, -7.58, 24.0], [-4.64, -9.42, 23.96], [-3.1, -0.13, 7.28], [-3.1, -1.88, 7.08], [-4.65, -2.47, 7.85], [-4.65, -4.37, 7.91], [-4.65, -0.02, 9.76], [-4.65, -1.91, 9.72], [-6.2, -2.48, 10.61], [-6.2, -4.39, 10.61], [-3.1, -0.01, 12.4], [-3.1, -1.91, 12.4], [-4.65, -2.49, 13.3], [-4.65, -4.39, 13.3], [-4.65, -0.01, 15.09], [-4.65, -1.91, 15.09], [-6.2, -2.49, 15.99], [-6.2, -4.39, 15.99], [-3.1, -0.01, 17.78], [-3.1, -1.91, 17.78], [-4.65, -2.49, 18.67], [-4.65, -4.39, 18.67], [-4.65, -0.0, 20.46], [-4.65, -1.9, 20.47], [-6.2, -2.49, 21.35], [-6.21, -4.39, 21.38], [-3.14, -0.01, 23.19], [-3.11, -1.91, 23.16], [-4.64, -2.57, 24.09], [-4.64, -4.41, 24.01], [-6.21, -5.11, 7.28], [-6.2, -6.86, 7.08], [-1.55, -7.44, 7.85], [-7.76, -9.34, 7.91], [-1.55, -4.99, 9.76], [-1.55, -6.88, 9.72], [-3.1, -7.45, 10.61], [-3.1, -9.36, 10.61], [-6.2, -4.98, 12.4], [-6.2, -6.88, 12.4], [-7.75, -7.47, 13.3], [-7.75, -9.36, 13.3], [-1.55, -4.98, 15.09], [-1.55, -6.88, 15.09], [-3.1, -7.47, 15.99], [-3.1, -9.36, 15.99], [-6.2, -4.98, 17.78], [-6.2, -6.88, 17.78], [-7.75, -7.47, 18.67], [-7.75, -9.36, 18.67], [-1.55, -4.97, 20.46], [-1.54, -6.87, 20.47], [-3.11, -7.47, 21.29], [-3.1, -9.36, 21.34], [-6.15, -4.98, 23.17], [-6.16, -6.87, 23.14], [-7.76, -7.5, 23.74], [-7.76, -9.28, 24.02], [-6.21, -0.13, 7.28], [-6.2, -1.88, 7.08], [-1.55, -2.47, 7.85], [-1.55, -4.37, 7.91], [-1.55, -0.02, 9.76], [-1.55, -1.91, 9.72], [-3.1, -2.48, 10.61], [-3.1, -4.39, 10.61], [-6.2, -0.01, 12.4], [-6.2, -1.91, 12.4], [-1.55, -2.49, 13.3], [-1.55, -4.39, 13.3], [-1.55, -0.01, 15.09], [-1.55, -1.91, 15.09], [-3.1, -2.49, 15.99], [-3.1, -4.39, 15.99], [-6.2, -0.01, 17.78], [-6.2, -1.91, 17.78], [-1.55, -2.49, 18.67], [-1.55, -4.39, 18.67], [-1.55, -0.01, 20.46], [-1.54, -1.91, 20.48], [-3.11, -2.49, 21.33], [-3.08, -4.38, 21.37], [-6.17, -0.01, 23.21], [-6.2, -1.91, 23.2], [-1.56, -2.59, 23.86], [-1.54, -4.42, 24.11], [-3.1, -10.08, 7.28], [-3.1, -11.83, 7.08], [-4.65, -12.41, 7.85], [-4.65, -14.31, 7.91], [-4.65, -9.97, 9.76], [-4.65, -11.85, 9.72], [-6.2, -12.43, 10.61], [-6.2, -14.33, 10.61], [-3.1, -9.95, 12.4], [-3.1, -11.85, 12.4], [-4.65, -12.44, 13.3], [-4.65, -14.34, 13.3], [-4.65, -9.95, 15.09], [-4.65, -11.85, 15.09], [-6.2, -12.44, 15.99], [-6.2, -14.34, 15.99], [-3.1, -9.95, 17.78], [-3.1, -11.85, 17.78], [-4.65, -12.44, 18.67], [-4.65, -14.34, 18.67], [-4.65, -9.96, 20.46], [-4.66, -11.86, 20.48], [-6.22, -12.45, 21.33], [-6.2, -14.34, 21.38], [-3.08, -9.93, 23.15], [-3.1, -11.84, 23.14], [-4.66, -12.5, 23.79], [-4.66, -14.31, 24.09], [-6.21, -10.08, 7.28], [-6.2, -11.83, 7.08], [-7.75, -12.41, 7.85], [-7.76, -14.31, 7.91], [-7.76, -9.97, 9.76], [-7.76, -11.85, 9.72], [-3.1, -12.43, 10.61], [-3.1, -14.33, 10.61], [-6.2, -9.95, 12.4], [-6.2, -11.85, 12.4], [-7.75, -12.44, 13.3], [-7.75, -14.34, 13.3], [-7.75, -9.95, 15.09], [-7.75, -11.85, 15.09], [-3.1, -12.44, 15.99], [-3.1, -14.34, 15.99], [-6.2, -9.95, 17.78], [-6.2, -11.85, 17.78], [-7.75, -12.44, 18.67], [-7.75, -14.34, 18.67], [-7.75, -9.95, 20.45], [-7.75, -11.85, 20.46], [-3.09, -12.45, 21.32], [-3.11, -14.34, 21.39], [-6.22, -9.93, 23.17], [-6.23, -11.83, 23.15], [-7.78, -12.45, 24.04], [-7.75, -14.29, 24.02], [-2.91, -9.6, 37.72], [-2.91, -6.61, 37.28], [-4.46, -8.11, 35.72], [-7.56, -8.1, 35.76], [-2.91, -6.61, 34.17], [-2.91, -9.6, 34.13], [-7.56, -8.11, 32.58], [-4.46, -8.11, 32.56], [-2.91, -9.62, 30.97], [-2.93, -6.65, 31.05], [-4.43, -8.06, 29.36], [-7.58, -8.1, 29.45], [-2.66, -6.5, 27.88], [-2.97, -9.62, 27.86], [-7.68, -8.73, 25.93], [-4.4, -7.75, 26.56], [-6.01, -12.58, 37.72], [-6.01, -9.6, 37.28], [-7.56, -11.09, 35.72], [-4.46, -11.09, 35.76], [-6.01, -9.6, 34.17], [-6.01, -12.58, 34.13], [-4.46, -11.09, 32.58], [-7.56, -11.09, 32.56], [-6.05, -12.56, 31.0], [-6.02, -9.62, 30.96], [-7.66, -11.2, 29.28], [-4.43, -11.16, 29.44], [-6.0, -9.65, 27.93], [-5.96, -12.62, 27.72], [-4.49, -10.22, 25.69], [-7.66, -11.29, 26.39], [-2.91, -3.63, 37.72], [-2.91, -0.65, 37.28], [-4.46, -2.14, 35.72], [-1.36, -2.14, 35.76], [-2.91, -0.65, 34.17], [-2.91, -3.63, 34.13], [-1.36, -2.14, 32.58], [-4.46, -2.14, 32.56], [-2.93, -3.61, 31.03], [-2.95, -0.64, 30.99], [-4.47, -2.17, 29.38], [-1.34, -2.16, 29.46], [-2.93, -0.53, 28.09], [-2.96, -3.76, 27.92], [-1.4, -2.24, 26.68], [-4.33, -2.1, 26.55], [-6.01, -0.65, 37.72], [-2.91, -12.58, 37.28], [-4.46, -14.07, 35.72], [-7.56, -14.07, 35.76], [-2.91, -12.58, 34.17], [-6.01, -0.65, 34.13], [-7.56, -14.07, 32.58], [-4.46, -14.07, 32.56], [-5.98, -0.64, 31.0], [-2.9, -12.55, 31.07], [-4.41, -14.0, 29.55], [-7.65, -13.96, 29.4], [-3.3, -12.7, 27.48], [-6.01, -0.61, 27.9], [-7.72, -14.45, 25.9], [-4.82, -14.62, 26.06], [-6.01, -6.61, 37.72], [-6.01, -3.63, 37.28], [-1.36, -5.12, 35.72], [-4.46, -5.12, 35.76], [-6.01, -3.63, 34.17], [-6.01, -6.62, 34.13], [-4.46, -5.12, 32.58], [-1.36, -5.12, 32.56], [-6.0, -6.65, 31.04], [-5.98, -3.62, 31.04], [-1.35, -5.12, 29.62], [-4.45, -5.18, 29.5], [-6.0, -3.79, 27.97], [-6.1, -6.54, 27.86], [-4.54, -4.96, 25.84], [-1.56, -5.19, 26.01]], "relaxed_positions_A": [[-3.1, -5.11, 7.28], [-3.1, -6.86, 7.08], [-4.65, -7.44, 7.85], [-4.65, -9.34, 7.91], [-4.65, -4.99, 9.76], [-4.65, -6.88, 9.72], [-6.2, -7.45, 10.61], [-6.2, -9.36, 10.61], [-3.1, -4.98, 12.4], [-3.1, -6.88, 12.4], [-4.65, -7.47, 13.3], [-4.65, -9.36, 13.3], [-4.65, -4.98, 15.09], [-4.65, -6.88, 15.09], [-6.2, -7.47, 15.99], [-6.2, -9.36, 15.99], [-3.1, -4.98, 17.78], [-3.1, -6.88, 17.78], [-4.65, -7.47, 18.67], [-4.65, -9.36, 18.67], [-4.65, -4.97, 20.47], [-4.65, -6.86, 20.45], [-6.19, -7.47, 21.34], [-6.21, -9.36, 21.34], [-3.14, -4.97, 23.16], [-3.13, -6.85, 23.11], [-4.63, -7.56, 24.02], [-4.64, -9.41, 23.95], [-3.1, -0.13, 7.28], [-3.1, -1.88, 7.08], [-4.65, -2.47, 7.85], [-4.65, -4.37, 7.91], [-4.65, -0.02, 9.76], [-4.65, -1.91, 9.72], [-6.2, -2.48, 10.61], [-6.2, -4.39, 10.61], [-3.1, -0.01, 12.4], [-3.1, -1.91, 12.4], [-4.65, -2.49, 13.3], [-4.65, -4.39, 13.3], [-4.65, -0.01, 15.09], [-4.65, -1.91, 15.09], [-6.2, -2.49, 15.99], [-6.2, -4.39, 15.99], [-3.1, -0.01, 17.78], [-3.1, -1.91, 17.78], [-4.65, -2.49, 18.67], [-4.65, -4.39, 18.67], [-4.65, 0.01, 20.48], [-4.66, -1.89, 20.47], [-6.2, -2.48, 21.36], [-6.21, -4.38, 21.37], [-3.14, 0.01, 23.2], [-3.11, -1.88, 23.16], [-4.64, -2.55, 24.1], [-4.64, -4.39, 24.0], [-6.21, -5.11, 7.28], [-6.2, -6.86, 7.08], [-1.55, -7.44, 7.85], [-7.76, -9.34, 7.91], [-1.55, -4.99, 9.76], [-1.55, -6.88, 9.72], [-3.1, -7.45, 10.61], [-3.1, -9.36, 10.61], [-6.2, -4.98, 12.4], [-6.2, -6.88, 12.4], [-7.75, -7.47, 13.3], [-7.75, -9.36, 13.3], [-1.55, -4.98, 15.09], [-1.55, -6.88, 15.09], [-3.1, -7.47, 15.99], [-3.1, -9.36, 15.99], [-6.2, -4.98, 17.78], [-6.2, -6.88, 17.78], [-7.75, -7.47, 18.67], [-7.75, -9.36, 18.67], [-1.55, -4.97, 20.46], [-1.54, -6.87, 20.46], [-3.11, -7.47, 21.32], [-3.09, -9.36, 21.33], [-6.16, -4.97, 23.17], [-6.17, -6.85, 23.15], [-7.77, -7.44, 23.86], [-7.75, -9.25, 24.0], [-6.21, -0.13, 7.28], [-6.2, -1.88, 7.08], [-1.55, -2.47, 7.85], [-1.55, -4.37, 7.91], [-1.55, -0.02, 9.76], [-1.55, -1.91, 9.72], [-3.1, -2.48, 10.61], [-3.1, -4.39, 10.61], [-6.2, -0.01, 12.4], [-6.2, -1.91, 12.4], [-1.55, -2.49, 13.3], [-1.55, -4.39, 13.3], [-1.55, -0.01, 15.09], [-1.55, -1.91, 15.09], [-3.1, -2.49, 15.99], [-3.1, -4.39, 15.99], [-6.2, -0.01, 17.78], [-6.2, -1.91, 17.78], [-1.55, -2.49, 18.67], [-1.55, -4.39, 18.67], [-1.55, -0.0, 20.47], [-1.55, -1.9, 20.47], [-3.11, -2.49, 21.35], [-3.09, -4.37, 21.36], [-6.17, 0.01, 23.22], [-6.2, -1.89, 23.19], [-1.57, -2.55, 23.89], [-1.54, -4.38, 24.07], [-3.1, -10.08, 7.28], [-3.1, -11.83, 7.08], [-4.65, -12.41, 7.85], [-4.65, -14.31, 7.91], [-4.65, -9.97, 9.76], [-4.65, -11.85, 9.72], [-6.2, -12.43, 10.61], [-6.2, -14.33, 10.61], [-3.1, -9.95, 12.4], [-3.1, -11.85, 12.4], [-4.65, -12.44, 13.3], [-4.65, -14.34, 13.3], [-4.65, -9.95, 15.09], [-4.65, -11.85, 15.09], [-6.2, -12.44, 15.99], [-6.2, -14.34, 15.99], [-3.1, -9.95, 17.78], [-3.1, -11.85, 17.78], [-4.65, -12.44, 18.67], [-4.65, -14.34, 18.67], [-4.65, -9.95, 20.47], [-4.66, -11.85, 20.47], [-6.22, -12.44, 21.35], [-6.2, -14.33, 21.38], [-3.08, -9.91, 23.16], [-3.09, -11.82, 23.14], [-4.66, -12.47, 23.82], [-4.65, -14.28, 24.08], [-6.21, -10.08, 7.28], [-6.2, -11.83, 7.08], [-7.75, -12.41, 7.85], [-7.76, -14.31, 7.91], [-7.76, -9.97, 9.76], [-7.76, -11.85, 9.72], [-3.1, -12.43, 10.61], [-3.1, -14.33, 10.61], [-6.2, -9.95, 12.4], [-6.2, -11.85, 12.4], [-7.75, -12.44, 13.3], [-7.75, -14.34, 13.3], [-7.75, -9.95, 15.09], [-7.75, -11.85, 15.09], [-3.1, -12.44, 15.99], [-3.1, -14.34, 15.99], [-6.2, -9.95, 17.78], [-6.2, -11.85, 17.78], [-7.75, -12.44, 18.67], [-7.75, -14.34, 18.67], [-7.75, -9.94, 20.46], [-7.76, -11.85, 20.46], [-3.09, -12.44, 21.34], [-3.11, -14.33, 21.39], [-6.22, -9.91, 23.18], [-6.23, -11.82, 23.15], [-7.78, -12.43, 24.07], [-7.75, -14.27, 24.03], [-2.93, -9.66, 37.82], [-2.93, -6.68, 37.38], [-4.48, -8.17, 35.82], [-7.58, -8.17, 35.86], [-2.93, -6.68, 34.27], [-2.93, -9.67, 34.23], [-7.58, -8.17, 32.68], [-4.48, -8.17, 32.66], [-2.93, -9.69, 31.05], [-2.95, -6.72, 31.14], [-4.41, -8.11, 29.41], [-7.63, -8.15, 29.52], [-2.64, -6.59, 27.8], [-2.97, -9.66, 27.87], [-7.62, -8.8, 25.94], [-4.49, -7.83, 26.58], [-6.03, -12.65, 37.82], [-6.03, -9.66, 37.38], [-7.58, -11.16, 35.82], [-4.48, -11.16, 35.86], [-6.03, -9.66, 34.27], [-6.03, -12.65, 34.23], [-4.48, -11.16, 32.68], [-7.58, -11.16, 32.66], [-6.06, -12.62, 31.07], [-6.03, -9.69, 31.01], [-7.66, -11.27, 29.31], [-4.44, -11.22, 29.46], [-6.02, -9.69, 27.98], [-5.97, -12.71, 27.72], [-4.46, -10.24, 25.7], [-7.63, -11.33, 26.44], [-2.93, -3.7, 37.82], [-2.93, -0.72, 37.38], [-4.48, -2.21, 35.82], [-1.38, -2.21, 35.86], [-2.93, -0.71, 34.27], [-2.93, -3.7, 34.23], [-1.38, -2.21, 32.68], [-4.48, -2.21, 32.66], [-2.94, -3.66, 31.1], [-2.95, -0.71, 31.05], [-4.49, -2.25, 29.41], [-1.36, -2.22, 29.48], [-2.97, -0.6, 28.08], [-3.0, -3.87, 27.9], [-1.43, -2.3, 26.73], [-4.41, -2.19, 26.58], [-6.03, -0.71, 37.82], [-2.93, -12.65, 37.38], [-4.48, -14.14, 35.82], [-7.58, -14.14, 35.86], [-2.93, -12.65, 34.27], [-6.03, -0.72, 34.23], [-7.58, -14.14, 32.68], [-4.48, -14.14, 32.66], [-6.01, -0.73, 31.08], [-2.9, -12.61, 31.11], [-4.42, -14.08, 29.56], [-7.67, -14.04, 29.48], [-3.26, -12.76, 27.54], [-6.01, -0.67, 27.91], [-7.67, -14.49, 25.92], [-4.77, -14.68, 26.05], [-6.03, -6.68, 37.82], [-6.03, -3.7, 37.38], [-1.37, -5.19, 35.82], [-4.48, -5.19, 35.86], [-6.03, -3.7, 34.27], [-6.03, -6.68, 34.23], [-4.48, -5.19, 32.68], [-1.38, -5.19, 32.66], [-6.0, -6.71, 31.1], [-6.01, -3.69, 31.08], [-1.42, -5.2, 29.64], [-4.43, -5.27, 29.55], [-6.04, -3.91, 27.99], [-6.12, -6.62, 27.95], [-4.57, -5.02, 25.83], [-1.61, -5.32, 25.92]], "largest_force_eV_per_A": 0.076}, "run_times": ["structure search with the learned potential PET-MAD and D3 (248 atoms): 613 s on 16 vCPUs (AMD EPYC).", "r²SCAN+rVV10 potentials and edges of a bulk crystal in our DFT code (4 atoms): 4 s on 16 vCPUs (AMD EPYC).", "HSE06 band edges of a bulk crystal in our DFT code (4 atoms): 8 s on 16 vCPUs (Intel Xeon).", "r²SCAN+rVV10 relaxation of a slab in our DFT code, 3 runs (80 to 248 atoms): 133 to 1,382 s each on 16 vCPUs (AMD EPYC, Intel Xeon).", "r²SCAN+rVV10 single point of a slab in our DFT code, 3 runs (80 to 248 atoms): 59 to 249 s each on 16 vCPUs (AMD EPYC)."]}